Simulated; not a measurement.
{"material": "P6₃/m Si₃N₄(11-20) on P4/nbm BaAl₂Te₄(100)", "family": "junctions of semiconductors and insulators", "design": {"substrate": "BaAl2Te4", "film": "Si3N4", "fit": 1}, "method": "One abrupt interface between two stoichiometric slabs in vacuum, at 0 K, with the film strained to the substrate. Indices are on the axes of each space group's standard setting. Each crystal was relaxed beforehand in r²SCAN+rVV10 in VASP. The learned potential PET-MAD ranked its faces and endings, and with D3 chose the arrangement, and but for magnetic metals and some other magnets set the film's thinning and inner displacements and each slab's far face, which DFT holds as they are. r²SCAN+rVV10 in our DFT code (PAW, 480 eV, dipole correction) relaxed up to 6 Å on each side of the interface, and the same atoms of each slab alone, for up to three pairs of endings. The values are those of the pair with the highest work of separation less the cost of its two cuts, which is the potential's less what the bare slabs gain in DFT. Band edges are those of the unstrained bulk crystals in HSE06, plus any spin–orbit shift from r²SCAN in VASP, lined up by the atoms' potentials in each slab's middle, and followed to the interface along any field there.", "check_against_measurements": {"summary": "The valence offsets were compared with published measurements on 103 pairs, whatever face was measured, and the conduction offsets on 40, many of them derived from measured gaps. They were 0.91 and 0.93 eV off (root mean square). Half of the valence offsets were within 0.38 eV, but 19 missed by over 1 eV, and the worst by 3.9 eV. Sorted afterwards, those with a face that is said to be made neutral by a partly filled plane, or with a warning of a field, did no better than predicting no change, and those with a gap of over 6 eV were about 1.2 eV off. The work and the dipole are unchecked. About a fifth of the library was added after this comparison: most of its magnets, ordered alloys and semimetals, every crystal of over 24 atoms, and those with Pr, Nd or a noble gas.", "properties": {"valence offset": {"bar": "missed, with a mean error in a change of 0.92 eV, against a bar of 0.35 and 1.76 for predicting no change", "least_change_taken_as_resolved": "0.95 eV"}, "conduction offset": {"bar": "missed, with a mean error in a change of 0.70 eV, against a bar of 0.35 and 1.42 for predicting no change", "least_change_taken_as_resolved": "0.95 eV"}}}, "warnings": ["Nothing tests how far the two crystals would react in time, or whether this interface could be grown. Other faces, endings or oxygen contents can give very different values."], "caution": "Some of these results are doubtful; see the notes after them.", "substrate": {"formula": "BaAl2Te4", "space_group": "P4/nbm", "lattice_lengths_A": [8.543, 8.543, 6.718], "face": "(100)", "cells_in_the_ending": 1, "outer_planes_before_relaxing": "Te₂, BaAl₂ at 1.4 Å, Te₂ at 2.9 Å", "on_the_relaxed_bare_face": "each element's outermost atom lies at a depth of 0.0 Å for Te, 1.4 Å for Al and 1.6 Å for Ba", "hse06_gap_eV": 2.01, "r2scan_rvv10_gap_without_spin_orbit_coupling_eV": 1.94, "spin_orbit_coupling_included": true, "bare_ionisation_energy_eV": 5.71, "bare_electron_affinity_eV": 3.7}, "film": {"formula": "Si3N4", "space_group": "P6_3/m", "lattice_lengths_A": [7.597, 7.597, 2.903], "face": "(11-20)", "cells_in_the_ending": 1, "outer_planes_before_relaxing": "N, Si₂N at 1.0 Å, N at 1.4 Å, SiN₂ at 2.4 Å (the cut goes through a plane of Si₂N₂, and leaves it partly filled, with N)", "on_the_relaxed_bare_face": "each element's outermost atom lies at a depth of 0.0 Å for N and 0.6 Å for Si", "note": "The lattice lengths are the unstrained crystal's, and the bare levels the strained film's.", "hse06_gap_eV": 5.79, "r2scan_rvv10_gap_without_spin_orbit_coupling_eV": 4.97, "spin_orbit_coupling_included": false, "bare_ionisation_energy_eV": 10.2, "bare_electron_affinity_eV": 4.41}, "fit": "3 cells of Si₃N₄(11-20) on 2 of BaAl₂Te₄(100), with [0001] along [010], in 114.8 Å² and 280 atoms; the film is strained by +2.1% and −1.9% in the plane and −0.4% along its normal", "values": {"valence_offset_eV": -2.64, "conduction_offset_eV": 1.14, "work_of_separation_J_per_m2": 1.4, "shortest_distance_across_A": 1.82, "interface_dipole_eV": 1.85, "alignment": "straddling (type I), with the lower conduction edge in BaAl₂Te₄ and the higher valence edge in BaAl₂Te₄"}, "standard_errors": {}, "definitions": {"valence_offset_eV": "The film's valence edge less the substrate's.", "conduction_offset_eV": "The film's conduction edge less the substrate's.", "work_of_separation_J_per_m2": "The energy to part the interface into two relaxed slabs, with the film still strained.", "shortest_distance_across_A": "The shortest distance between an atom of the substrate and one of the film.", "interface_dipole_eV": "How far joining raises the film's levels against the substrate's, from where a common vacuum level puts them."}, "search": ["the learned potential PET-MAD, with D3's dispersion, relaxed 32 placings of 2 pairs of endings, and has a work of separation of 1.04 J/m² for this one", "BaAl₂Te₄ ends, before relaxing and in one cell of its face, in Te₂, BaAl₂ at 1.4 Å, Te₂ at 2.9 Å", "Si₃N₄ ends, before relaxing and in one cell of its face, in N, Si₂N at 1.0 Å, N at 1.4 Å, SiN₂ at 2.4 Å (the cut goes through a plane of Si₂N₂, and leaves it partly filled, with N)"], "other_endings": ["in the same DFT with Si₃N₄ ending in Si₂N, N at 1.1 Å, N at 1.4 Å, SiN₂ at 2.3 Å (the cut goes through a plane of Si₂N₂, and leaves it partly filled, with Si₂N), which ranks 1.16 J/m² behind: valence offset +0.63 eV, conduction offset +4.41 eV, dipole +1.71 eV and work of separation 0.63 J/m², with a bare ionisation energy of 6.79 eV for Si₃N₄ and Si–Al nearest across (its joined cell's furthest atom, of Te, moved 2.07 Å; less sure, for a field in a slab, next to no gap in the joined cell, states deep in a bare slab's gap, a rearranged joined cell, a rearranged bare slab and the start of a reaction or of mixing)"], "bonding": "shortest distance across 1.82 Å (N–Al, the film's atom first); contacts within 1.17 times their covalent radii and 0.7 Å of both atoms' shortest: N–Al 1.7 per nm² at 1.82–1.86 Å, Si–Te 1.7 per nm² at 2.55–2.60 Å, N–Ba 3.5 per nm² at 2.65–2.84 Å, Si–Ba 1.7 per nm² at 3.21–3.24 Å", "structure": {"cell_A": [[0.0, 8.543, 0.0], [-13.435, 0.0, 0.0], [0.0, 0.0, 56.0]], "symbols": "Te Te Ba Al Al Te Te Te Te Ba Al Al Te Te Te Te Ba Al Al Te Te Te Te Ba Al Al Te Te Te Te Ba Al Al Te Te Te Te Ba Al Al Te Te Te Te Ba Al Al Te Te Te Te Ba Al Al Te Te Te Te Ba Al Al Te Te Te Te Ba Al Al Te Te N Si N Si N Si N N Si N N Si N Si Si N Si N N Si N N Si N N Si N Si Si N Si N N Si N N Si N N Si N Si Si N Si N N Si N N Si N N Si N Si Si N Si N N Si N N Si N Si N Si N N Si N Si N Si N N Si N N Si N Si Si N Si N N Si N N Si N N Si N Si Si N Si N N Si N N Si N N Si N Si Si N Si N N Si N N Si N N Si N Si Si N Si N N Si N N Si N Si N Si N N Si N Si N Si N N Si N N Si N Si Si N Si N N Si N N Si N N Si N Si Si N Si N N Si N N Si N N Si N Si Si N Si N N Si N N Si N N Si N Si Si N Si N N Si N N Si N Si N Si N", "substrate_atoms": 70, "positions_from_the_learned_potential_A": [[-1.68, 5.76, 7.54], [-5.04, 2.79, 7.54], [-6.72, 8.54, 9.15], [-6.72, 4.27, 8.9], [-3.36, 4.28, 8.93], [-5.04, 5.7, 10.39], [-1.68, 2.84, 10.39], [-1.69, 7.1, 11.85], [-5.02, 1.44, 11.85], [-6.72, 4.27, 13.28], [-6.72, 0.0, 13.28], [-3.36, 0.0, 13.28], [-5.03, 7.11, 14.71], [-1.69, 1.44, 14.71], [-1.69, 5.71, 16.11], [-5.03, 2.84, 16.11], [-6.72, 0.0, 17.55], [-6.72, 4.27, 17.55], [-3.36, 4.27, 17.55], [-5.03, 5.71, 18.98], [-1.69, 2.84, 18.98], [-1.69, 7.11, 20.38], [-5.03, 1.44, 20.38], [-6.72, 4.27, 21.82], [-6.72, 0.0, 21.82], [-3.36, 0.0, 21.82], [-5.04, 7.08, 23.16], [-1.69, 1.42, 23.24], [-1.78, 5.77, 24.45], [-5.08, 2.51, 25.01], [-7.21, 8.37, 26.6], [-6.67, 3.62, 26.83], [-3.36, 4.22, 25.87], [-4.17, 6.59, 26.71], [-1.44, 3.2, 27.42], [-8.39, 5.76, 7.54], [-11.76, 2.79, 7.54], [-0.0, 8.54, 9.15], [-0.0, 4.27, 8.9], [-10.08, 4.28, 8.93], [-11.75, 5.7, 10.39], [-8.4, 2.84, 10.39], [-8.41, 7.1, 11.85], [-11.74, 1.44, 11.85], [0.0, 4.27, 13.28], [0.0, 0.0, 13.28], [-10.08, 0.0, 13.28], [-11.75, 7.11, 14.71], [-8.41, 1.44, 14.71], [-8.41, 5.71, 16.11], [-11.75, 2.84, 16.11], [0.0, 0.0, 17.55], [0.0, 4.27, 17.55], [-10.08, 4.27, 17.55], [-11.75, 5.71, 18.98], [-8.41, 2.84, 18.98], [-8.41, 7.11, 20.38], [-11.75, 1.44, 20.38], [0.0, 4.27, 21.82], [0.0, 0.0, 21.82], [-10.08, 0.0, 21.82], [-11.74, 7.11, 23.21], [-8.4, 1.39, 23.3], [-7.85, 5.33, 25.14], [-11.82, 2.95, 24.69], [-11.97, 0.93, 27.76], [-13.26, 4.8, 25.93], [-10.02, 4.26, 26.09], [-11.45, 6.09, 27.2], [-8.9, 2.62, 27.85], [-1.45, 8.0, 48.46], [-1.88, 6.58, 47.86], [-3.81, 6.58, 47.58], [-4.59, 8.01, 47.17], [-7.98, 6.58, 47.21], [-7.69, 8.0, 46.49], [-5.83, 8.01, 46.09], [-1.53, 6.58, 46.01], [-0.1, 6.58, 45.17], [-12.62, 8.0, 44.99], [-8.28, 8.0, 44.76], [-2.6, 6.58, 44.7], [-3.52, 8.01, 44.54], [-5.3, 8.0, 44.49], [-8.73, 6.58, 43.95], [-10.51, 6.58, 43.73], [-11.44, 8.0, 43.66], [-5.7, 6.58, 43.66], [-1.24, 6.58, 43.46], [-0.81, 8.01, 42.49], [-12.56, 8.0, 42.31], [-8.11, 6.58, 42.31], [-6.38, 6.58, 42.09], [-5.86, 8.0, 41.27], [-1.59, 8.01, 40.96], [-9.15, 6.58, 40.93], [-10.13, 8.0, 40.89], [-11.87, 8.0, 40.72], [-2.08, 6.58, 40.12], [-3.81, 6.58, 39.94], [-4.79, 8.01, 39.9], [-12.35, 6.57, 39.87], [-8.09, 6.58, 39.56], [-7.57, 8.0, 38.74], [-5.84, 8.0, 38.52], [-1.39, 6.58, 38.52], [-13.1, 6.58, 38.31], [-12.58, 8.0, 37.49], [-8.31, 8.01, 37.17], [-2.44, 6.58, 37.14], [-3.42, 8.0, 37.11], [-5.15, 8.0, 36.93], [-8.79, 6.58, 36.33], [-10.53, 6.58, 36.15], [-11.51, 8.01, 36.12], [-5.63, 6.57, 36.09], [-1.37, 6.58, 35.77], [-0.85, 8.0, 34.96], [-12.57, 8.0, 34.74], [-8.11, 6.59, 34.73], [-6.4, 6.62, 34.53], [-5.77, 8.0, 33.71], [-1.66, 8.0, 33.46], [-9.21, 6.59, 33.35], [-10.18, 8.0, 33.31], [-11.93, 8.0, 33.12], [-1.94, 6.58, 32.59], [-3.74, 6.59, 32.15], [-4.86, 8.0, 32.24], [-12.42, 6.59, 32.3], [-8.11, 6.59, 32.01], [-7.74, 7.99, 30.85], [-5.92, 7.98, 30.93], [-1.4, 6.6, 30.99], [-13.04, 6.58, 30.58], [-12.7, 8.04, 29.85], [-2.88, 6.57, 30.25], [-3.52, 8.01, 29.63], [-5.28, 8.05, 29.32], [-5.59, 6.59, 28.45], [-1.45, 2.31, 48.46], [-1.88, 0.89, 47.86], [-3.81, 0.89, 47.58], [-4.59, 2.31, 47.17], [-7.98, 0.88, 47.21], [-7.69, 2.31, 46.49], [-5.83, 2.31, 46.09], [-1.53, 0.89, 46.01], [-0.1, 0.88, 45.17], [-12.62, 2.31, 44.99], [-8.28, 2.31, 44.76], [-2.6, 0.89, 44.7], [-3.52, 2.31, 44.54], [-5.3, 2.31, 44.49], [-8.73, 0.88, 43.95], [-10.51, 0.88, 43.73], [-11.44, 2.31, 43.66], [-5.7, 0.89, 43.66], [-1.24, 0.89, 43.46], [-0.81, 2.31, 42.49], [-12.56, 2.31, 42.31], [-8.11, 0.88, 42.31], [-6.38, 0.88, 42.09], [-5.86, 2.31, 41.27], [-1.59, 2.31, 40.96], [-9.15, 0.88, 40.93], [-10.13, 2.3, 40.89], [-11.87, 2.3, 40.72], [-2.08, 0.89, 40.12], [-3.81, 0.89, 39.94], [-4.79, 2.31, 39.9], [-12.35, 0.88, 39.87], [-8.09, 0.88, 39.56], [-7.57, 2.31, 38.74], [-5.84, 2.31, 38.52], [-1.39, 0.88, 38.52], [-13.1, 0.88, 38.31], [-12.58, 2.31, 37.49], [-8.31, 2.31, 37.17], [-2.44, 0.88, 37.14], [-3.42, 2.3, 37.11], [-5.15, 2.3, 36.93], [-8.79, 0.89, 36.33], [-10.53, 0.89, 36.15], [-11.51, 2.31, 36.12], [-5.63, 0.88, 36.09], [-1.37, 0.88, 35.77], [-0.85, 2.31, 34.96], [-12.57, 2.31, 34.75], [-8.11, 0.88, 34.73], [-6.4, 0.85, 34.53], [-6.0, 2.29, 33.53], [-1.63, 2.32, 33.43], [-9.21, 0.87, 33.35], [-10.17, 2.3, 33.33], [-11.93, 2.31, 33.13], [-1.99, 0.89, 32.62], [-3.77, 0.88, 32.16], [-4.72, 2.34, 32.25], [-12.43, 0.88, 32.33], [-8.12, 0.87, 31.99], [-7.24, 2.27, 31.85], [-5.84, 2.35, 30.95], [-1.44, 0.89, 31.03], [-13.09, 0.88, 30.69], [-12.67, 2.27, 29.87], [-2.92, 0.91, 30.29], [-3.55, 2.33, 29.65], [-5.29, 2.29, 29.25], [-5.7, 0.88, 28.49], [-1.45, 5.16, 48.46], [-1.88, 3.73, 47.86], [-3.81, 3.73, 47.58], [-4.59, 5.16, 47.17], [-7.98, 3.73, 47.21], [-7.69, 5.16, 46.49], [-5.83, 5.16, 46.09], [-1.53, 3.73, 46.01], [-0.1, 3.73, 45.17], [-12.62, 5.15, 44.99], [-8.28, 5.15, 44.76], [-2.6, 3.73, 44.7], [-3.52, 5.16, 44.54], [-5.3, 5.16, 44.49], [-8.73, 3.73, 43.95], [-10.51, 3.73, 43.73], [-11.44, 5.15, 43.66], [-5.7, 3.73, 43.66], [-1.24, 3.73, 43.46], [-0.81, 5.16, 42.49], [-12.56, 5.16, 42.31], [-8.11, 3.73, 42.31], [-6.38, 3.73, 42.09], [-5.86, 5.15, 41.27], [-1.59, 5.16, 40.96], [-9.15, 3.73, 40.93], [-10.13, 5.15, 40.89], [-11.87, 5.15, 40.72], [-2.08, 3.73, 40.12], [-3.81, 3.74, 39.94], [-4.79, 5.16, 39.9], [-12.35, 3.73, 39.87], [-8.09, 3.73, 39.56], [-7.57, 5.16, 38.74], [-5.84, 5.16, 38.52], [-1.39, 3.73, 38.52], [-13.1, 3.73, 38.31], [-12.58, 5.15, 37.49], [-8.31, 5.16, 37.17], [-2.44, 3.73, 37.14], [-3.42, 5.15, 37.11], [-5.15, 5.15, 36.93], [-8.79, 3.73, 36.33], [-10.53, 3.74, 36.15], [-11.51, 5.16, 36.12], [-5.63, 3.73, 36.09], [-1.37, 3.73, 35.77], [-0.85, 5.16, 34.96], [-12.57, 5.16, 34.74], [-8.12, 3.74, 34.74], [-6.42, 3.73, 34.54], [-6.0, 5.17, 33.53], [-1.61, 5.15, 33.41], [-9.26, 3.73, 33.39], [-10.18, 5.16, 33.33], [-11.94, 5.16, 33.11], [-2.0, 3.73, 32.53], [-3.78, 3.73, 32.46], [-4.7, 5.14, 32.25], [-12.41, 3.72, 32.31], [-8.09, 3.73, 32.06], [-7.23, 5.19, 31.87], [-5.82, 5.15, 30.94], [-1.42, 3.72, 30.94], [-13.03, 3.73, 30.61], [-12.7, 5.15, 29.87], [-2.5, 3.71, 29.63], [-3.5, 5.13, 29.64], [-5.24, 5.14, 29.28], [-5.68, 3.75, 28.44]], "relaxed_positions_A": [[-1.68, 5.76, 7.54], [-5.04, 2.79, 7.54], [-6.72, 8.54, 9.15], [-6.72, 4.27, 8.9], [-3.36, 4.28, 8.93], [-5.04, 5.7, 10.39], [-1.68, 2.84, 10.39], [-1.69, 7.1, 11.85], [-5.02, 1.44, 11.85], [-6.72, 4.27, 13.28], [-6.72, 0.0, 13.28], [-3.36, 0.0, 13.28], [-5.03, 7.11, 14.71], [-1.69, 1.44, 14.71], [-1.69, 5.71, 16.11], [-5.03, 2.84, 16.11], [-6.72, 0.0, 17.55], [-6.72, 4.27, 17.55], [-3.36, 4.27, 17.55], [-5.03, 5.71, 18.98], [-1.69, 2.84, 18.98], [-1.69, 7.11, 20.38], [-5.03, 1.44, 20.38], [-6.72, 4.27, 21.82], [-6.72, 0.0, 21.82], [-3.36, 0.0, 21.82], [-5.04, 7.12, 23.32], [-1.74, 1.35, 23.3], [-1.24, 5.41, 24.64], [-5.39, 3.24, 25.16], [-7.09, 8.45, 26.17], [-7.51, 3.9, 26.72], [-3.42, 4.77, 25.95], [-2.7, 7.08, 27.4], [-2.23, 3.27, 27.69], [-8.39, 5.76, 7.54], [-11.76, 2.79, 7.54], [-0.0, 8.54, 9.15], [-0.0, 4.27, 8.9], [-10.08, 4.28, 8.93], [-11.75, 5.7, 10.39], [-8.4, 2.84, 10.39], [-8.41, 7.1, 11.85], [-11.74, 1.44, 11.85], [0.0, 4.27, 13.28], [0.0, 0.0, 13.28], [-10.08, 0.0, 13.28], [-11.75, 7.11, 14.71], [-8.41, 1.44, 14.71], [-8.41, 5.71, 16.11], [-11.75, 2.84, 16.11], [0.0, 0.0, 17.55], [0.0, 4.27, 17.55], [-10.08, 4.27, 17.55], [-11.75, 5.71, 18.98], [-8.41, 2.84, 18.98], [-8.41, 7.11, 20.38], [-11.75, 1.44, 20.38], [0.0, 4.27, 21.82], [0.0, 0.0, 21.82], [-10.08, 0.0, 21.82], [-11.73, 7.2, 23.3], [-8.39, 1.47, 23.21], [-8.57, 5.57, 24.95], [-12.74, 3.36, 25.04], [-12.71, 1.0, 28.03], [-14.04, 5.44, 28.16], [-10.7, 4.61, 26.05], [-11.59, 6.21, 27.84], [-9.67, 2.35, 26.96], [-2.8, 8.21, 48.51], [-3.22, 6.78, 47.91], [-5.16, 6.78, 47.63], [-5.94, 8.21, 47.23], [-9.33, 6.78, 47.26], [-9.04, 8.21, 46.54], [-7.18, 8.21, 46.15], [-2.87, 6.78, 46.06], [-1.45, 6.78, 45.23], [-13.97, 8.2, 45.04], [-9.63, 8.2, 44.81], [-3.95, 6.78, 44.76], [-4.87, 8.21, 44.6], [-6.65, 8.21, 44.55], [-10.08, 6.78, 44.0], [-11.86, 6.78, 43.79], [-12.79, 8.2, 43.72], [-7.05, 6.78, 43.71], [-2.58, 6.78, 43.51], [-2.16, 8.21, 42.55], [-13.91, 8.21, 42.36], [-9.45, 6.78, 42.36], [-7.73, 6.78, 42.15], [-7.21, 8.2, 41.33], [-2.94, 8.21, 41.01], [-10.5, 6.78, 40.98], [-11.48, 8.2, 40.95], [-13.22, 8.2, 40.77], [-3.42, 6.79, 40.17], [-5.16, 6.79, 39.99], [-6.14, 8.21, 39.96], [-13.7, 6.78, 39.93], [-9.44, 6.78, 39.61], [-8.92, 8.21, 38.8], [-7.19, 8.21, 38.58], [-2.74, 6.78, 38.58], [-14.44, 6.78, 38.36], [-13.93, 8.2, 37.54], [-9.66, 8.21, 37.23], [-3.78, 6.78, 37.2], [-4.76, 8.2, 37.16], [-6.5, 8.2, 36.99], [-10.14, 6.79, 36.39], [-11.88, 6.79, 36.21], [-12.86, 8.21, 36.17], [-6.98, 6.78, 36.14], [-2.72, 6.78, 35.83], [-2.2, 8.21, 35.01], [-13.91, 8.2, 34.81], [-9.46, 6.79, 34.79], [-7.75, 6.82, 34.57], [-7.15, 8.22, 33.77], [-2.95, 8.19, 33.48], [-10.53, 6.79, 33.39], [-11.51, 8.2, 33.38], [-13.25, 8.2, 33.2], [-3.39, 6.78, 32.58], [-5.14, 6.8, 32.48], [-6.2, 8.17, 32.3], [-13.73, 6.78, 32.38], [-9.45, 6.77, 32.05], [-9.1, 8.21, 30.86], [-7.27, 8.2, 31.0], [-2.76, 6.8, 31.0], [-14.42, 6.82, 30.75], [-13.98, 8.22, 29.95], [-3.84, 6.8, 29.66], [-4.86, 8.18, 29.75], [-6.62, 8.18, 29.37], [-6.91, 6.8, 28.48], [-2.8, 2.51, 48.51], [-3.22, 1.09, 47.91], [-5.16, 1.09, 47.63], [-5.94, 2.51, 47.23], [-9.33, 1.09, 47.26], [-9.04, 2.51, 46.54], [-7.18, 2.51, 46.15], [-2.87, 1.09, 46.06], [-1.45, 1.09, 45.23], [-13.97, 2.51, 45.04], [-9.63, 2.51, 44.81], [-3.95, 1.09, 44.76], [-4.87, 2.51, 44.6], [-6.65, 2.51, 44.55], [-10.08, 1.08, 44.0], [-11.86, 1.09, 43.79], [-12.79, 2.51, 43.72], [-7.05, 1.09, 43.71], [-2.58, 1.09, 43.51], [-2.16, 2.51, 42.55], [-13.91, 2.51, 42.36], [-9.45, 1.09, 42.36], [-7.73, 1.09, 42.15], [-7.21, 2.51, 41.33], [-2.94, 2.51, 41.01], [-10.5, 1.08, 40.98], [-11.48, 2.51, 40.95], [-13.22, 2.51, 40.77], [-3.42, 1.09, 40.17], [-5.16, 1.09, 39.99], [-6.14, 2.51, 39.96], [-13.7, 1.08, 39.93], [-9.44, 1.09, 39.61], [-8.92, 2.51, 38.8], [-7.19, 2.51, 38.58], [-2.74, 1.09, 38.58], [-14.44, 1.09, 38.36], [-13.93, 2.51, 37.54], [-9.66, 2.51, 37.23], [-3.78, 1.08, 37.2], [-4.76, 2.51, 37.16], [-6.5, 2.51, 36.99], [-10.14, 1.09, 36.39], [-11.88, 1.09, 36.21], [-12.86, 2.51, 36.17], [-6.98, 1.08, 36.14], [-2.72, 1.09, 35.83], [-2.2, 2.51, 35.01], [-13.92, 2.51, 34.81], [-9.46, 1.09, 34.79], [-7.75, 1.06, 34.57], [-7.32, 2.5, 33.6], [-2.95, 2.52, 33.48], [-10.54, 1.08, 33.4], [-11.51, 2.51, 33.41], [-13.26, 2.51, 33.2], [-3.3, 1.08, 32.66], [-5.08, 1.07, 32.22], [-6.04, 2.53, 32.29], [-13.77, 1.08, 32.41], [-9.46, 1.09, 32.07], [-8.57, 2.47, 31.89], [-7.16, 2.55, 31.0], [-2.75, 1.09, 31.06], [-14.42, 1.08, 30.75], [-13.88, 2.48, 30.0], [-4.25, 1.07, 30.34], [-4.86, 2.52, 29.72], [-6.6, 2.49, 29.29], [-6.95, 1.07, 28.54], [-2.8, 5.36, 48.51], [-3.22, 3.94, 47.91], [-5.16, 3.94, 47.63], [-5.94, 5.36, 47.23], [-9.33, 3.93, 47.26], [-9.04, 5.36, 46.54], [-7.18, 5.36, 46.15], [-2.87, 3.94, 46.06], [-1.45, 3.93, 45.23], [-13.97, 5.36, 45.04], [-9.63, 5.36, 44.81], [-3.95, 3.94, 44.76], [-4.87, 5.36, 44.6], [-6.65, 5.36, 44.55], [-10.08, 3.93, 44.0], [-11.86, 3.93, 43.79], [-12.79, 5.36, 43.72], [-7.05, 3.94, 43.71], [-2.58, 3.94, 43.51], [-2.16, 5.36, 42.55], [-13.91, 5.36, 42.36], [-9.45, 3.93, 42.36], [-7.73, 3.93, 42.15], [-7.21, 5.36, 41.33], [-2.94, 5.36, 41.01], [-10.5, 3.93, 40.98], [-11.48, 5.35, 40.95], [-13.22, 5.35, 40.77], [-3.42, 3.94, 40.17], [-5.16, 3.94, 39.99], [-6.14, 5.36, 39.96], [-13.7, 3.93, 39.93], [-9.44, 3.93, 39.61], [-8.92, 5.36, 38.8], [-7.19, 5.36, 38.58], [-2.74, 3.93, 38.58], [-14.44, 3.93, 38.36], [-13.93, 5.36, 37.54], [-9.66, 5.36, 37.23], [-3.78, 3.93, 37.2], [-4.76, 5.35, 37.16], [-6.5, 5.35, 36.99], [-10.14, 3.94, 36.39], [-11.88, 3.94, 36.21], [-12.86, 5.36, 36.17], [-6.98, 3.93, 36.14], [-2.72, 3.93, 35.83], [-2.2, 5.36, 35.01], [-13.91, 5.36, 34.81], [-9.47, 3.93, 34.8], [-7.76, 3.93, 34.58], [-7.35, 5.36, 33.59], [-2.92, 5.37, 33.45], [-10.58, 3.94, 33.43], [-11.51, 5.36, 33.41], [-13.26, 5.36, 33.2], [-3.34, 3.94, 32.59], [-5.1, 3.93, 32.51], [-6.01, 5.36, 32.32], [-13.73, 3.94, 32.39], [-9.41, 3.94, 32.11], [-8.53, 5.4, 31.88], [-7.1, 5.34, 31.0], [-2.72, 3.89, 31.02], [-14.38, 3.88, 30.75], [-14.05, 5.36, 29.98], [-3.79, 3.87, 29.68], [-4.74, 5.31, 29.59], [-6.51, 5.4, 29.27], [-6.96, 3.95, 28.5]], "largest_force_eV_per_A": 0.14}, "notes_on_the_results": {"warnings": ["Alone, the slab of Si₃N₄ carries a field, by which its bare levels were moved 0.13 eV.", "Alone, the slab of Si₃N₄ has states deep in its gap, as a face that isn't fully reconstructed does. Its bare levels, the dipole and the work may therefore be far from a real surface's, and so may the line-up where the crystals hardly bond.", "The joined cell has rearranged, moving an atom of Te in BaAl₂Te₄ by 2.7 Å, and another search could end elsewhere.", "Relaxation hadn't settled in the joined cell (0.14 eV/Å)."]}, "run_times": ["structure search with the learned potential PET-MAD and D3 (280 atoms): 1,372 s on 16 vCPUs (AMD EPYC).", "r²SCAN+rVV10 potentials and edges of a bulk crystal in our DFT code, 2 runs (14 atoms): 7 s each on 16 vCPUs (AMD EPYC).", "HSE06 band edges of a bulk crystal in our DFT code, 2 runs (14 atoms): 12 to 13 s each on 16 vCPUs (AMD EPYC, Intel Xeon).", "r²SCAN+rVV10 relaxation of a slab in our DFT code, 7 runs (70 to 280 atoms): 98 to 3,897 s each on 16 vCPUs (Intel Xeon).", "r²SCAN+rVV10 single point of a slab in our DFT code, 5 runs (70 to 280 atoms): 79 to 647 s each on 16 vCPUs (Intel Xeon)."]}